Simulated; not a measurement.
{"formula": "V6SiP", "space_group": "Pm-3", "property": "orbital make-up of the electronic states", "method": {"name": "r²SCAN, with Löwdin's projections of the states", "program": "our DFT code", "known_error": "In our tests on 61 crystals, our DFT code and VASP agreed within 0.05 eV on a centre and 1 point on a share nine times in ten, but another choice of orbitals often changes a share by 10 to 60% of itself, and typically moves a centre by 0.1 eV, or by 0.3 for an early metal's d and 0.7 for a metal's p."}, "notes": ["Our DFT code projects the states on free atoms' orbitals, made orthogonal by Löwdin's method, and our own script averages over energy, so counts and shares are approximate.", "A shell's centre is the mean energy of the middle 80% of its filled states, over all its element's atoms, and its marks are the means around their 10% and 90% points. Its count includes its share of the bonds, so a formally empty shell has one too.", "Energies are from the Fermi level, and states are counted down to −17 eV. A shell may have gaps between its marks, so its centre is a mean and needn't be a level. Weight in a distant band can pull a mark far out, and the centre too.", "Densities of states are of both spins, and are converged to about 5%, except beside narrow peaks and in dips. Those at the Fermi level are averaged over about 0.1 eV, so beside a steep edge they take in its tail.", "The rest of the states lies in shells that aren't named, such as most elements' outer s, or in no orbital, as between the atoms. Most metals' empty p shells aren't projected on, so their neighbours' counts and shares take in part of that weight."], "values": {"filled_shells": {"V 3d": {"electrons_per_atom": 4.1, "centre_eV": -1.55, "lower_mark_eV": -4.2, "upper_mark_eV": -0.2}, "Si 3p": {"electrons_per_atom": 3.2, "centre_eV": -3.52, "lower_mark_eV": -5.4, "upper_mark_eV": -1.3}, "P 3p": {"electrons_per_atom": 3.8, "centre_eV": -4.83, "lower_mark_eV": -5.9, "upper_mark_eV": -2.4}}, "states_at_the_fermi_level_per_eV_per_atom": 1.14, "mean_states_per_eV_per_atom_in_ranges_from_the_fermi_level": {"−1.5 to 0 eV": 1.16, "−0.3 to 0 eV": 1.62, "0 to 0.3 eV": 0.54, "0 to 1.5 eV": 0.53}, "shares_at_the_fermi_level_percent": {"V 3d": 88, "Si 3p": 2, "P 3p": 1, "the rest": 9}, "states_at_the_fermi_level_per_eV_per_atom_of_its_element": {"V 3d": 1.34, "Si 3p": 0.15, "P 3p": 0.082}}, "structure": {"cell": {"a": 4.64}, "sites": [["V", "6f", 0.2539, 0, 0.5], ["Si", "1a", 0, 0, 0], ["P", "1b", 0.5, 0.5, 0.5]], "relaxed_in": "r²SCAN", "starting_structure": "a guess, made by putting other elements into a structure that a learned potential had relaxed, and scaling its cell"}, "ground_state": {"method": "r²SCAN", "program": "our DFT code", "energy_above_hull_meV_per_atom": 6, "magnetic_order": "none"}, "notes_on_the_results": {"notes": ["Within 1.5 eV of the Fermi level the density of states, per eV and atom and averaged over about 0.1 eV, is highest (1.59) at −0.10 eV. It stays above half of that from −1.18 to +0.08 eV. Within 1.5 eV of the Fermi level it is lowest (0.33) at +0.30 eV."]}, "run_times": {"this_property": ["Our DFT code, r²SCAN single point with density of states (8 atoms, 8×8×8 k-mesh, 14×14×14 k-mesh for the density of states): 21 s on 4 vCPUs (AMD EPYC)."]}}